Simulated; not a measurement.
{"series": "Pd at the grain boundaries of Rh (fcc)", "what_changes": "the boundary", "about": "These values are gathered from the members' own records, and the series may have further members that aren't given here. A pair of members is compared in the methods that have both. The methods disagree on it if two put it in opposite orders, each by more than any stated margin, and it's otherwise too close to tell if one is within that margin. Signs are counted likewise. A percentage is null where the mean size is within the margin. Agreement between methods doesn't show that they're right.", "quantities": [{"quantity": "segregation energy, in eV: the guest's lowest form at the boundary less its lowest in the bulk, so negative where it's bound", "methods_and_checks": ["r²SCAN relaxations, from a learned potential's search, with the other methods as single points on those structures, scaled to their own lattices. They're at 0 K, with one guest in a small periodic cell. In our tests on 14 cases in metals, twice the area moved the lowest segregation energy by 0.04 eV on average (6% of the mean size, and at most 0.20 eV), and the change in the work of separation by 0.05 eV on average (5% of the mean size, and at most 0.39 eV). Harder searches on other potentials found a form over 0.05 eV lower, in the bulk or at the boundary, in none of 40 random cases, and on the faces in 1 of 40. This sort missed its lab check, of segregation energies in metals. Differences between guests' enthalpies in one metal were off by 0.43 eV, or 139% of their measured size. The median of three of our higher-energy boundaries stood for a polycrystal. Ours is the lowest site's energy at 0 K, while a measurement is made hot, and averages over many sites."], "members": [{"member": "Σ11 (113)[1-10] symmetric tilt boundary", "r²SCAN": -0.17, "PBEsol": -0.16, "RPBE": -0.16}, {"member": "Σ3 (112)[1-10] symmetric tilt boundary", "r²SCAN": -0.19, "PBEsol": -0.18, "RPBE": -0.18}, {"member": "Σ5 (001) twist boundary", "r²SCAN": -0.38, "PBEsol": -0.36, "RPBE": -0.35}, {"member": "Σ5 (210)[001] symmetric tilt boundary", "r²SCAN": -0.42, "PBEsol": -0.4, "RPBE": -0.4}], "agreement": {"margin": 0.05, "all methods": {"on_each_member's_sign": {"agree": 4, "disagree": 0}, "on_each_pair's_order": {"agree": 4, "disagree": 0, "too_close_to_tell": 2}}, "PBEsol against r²SCAN": {"on_each_member's_sign": {"agree": 4, "disagree": 0}, "on_each_pair's_order": {"agree": 4, "disagree": 0, "too_close_to_tell": 2}, "mean_difference": 0.015, "mean_absolute_difference_as_percent_of_the_mean_size": 5.2, "mean_absolute_difference_in_changes_between_members_as_percent_of_their_mean_size": 4.3}, "RPBE against r²SCAN": {"on_each_member's_sign": {"agree": 4, "disagree": 0}, "on_each_pair's_order": {"agree": 4, "disagree": 0, "too_close_to_tell": 2}, "mean_difference": 0.0175, "mean_absolute_difference_as_percent_of_the_mean_size": 6.0, "mean_absolute_difference_in_changes_between_members_as_percent_of_their_mean_size": 7.4}}}, {"quantity": "change in the ideal work of separation, in eV for each guest, when the boundary is parted into two free faces, with the guest in its lowest form on or just under either face", "methods_and_checks": ["r²SCAN relaxations, from a learned potential's search, with the other methods as single points on those structures, scaled to their own lattices. They're at 0 K, with one guest in a small periodic cell. In our tests on 14 cases in metals, twice the area moved the lowest segregation energy by 0.04 eV on average (6% of the mean size, and at most 0.20 eV), and the change in the work of separation by 0.05 eV on average (5% of the mean size, and at most 0.39 eV). Harder searches on other potentials found a form over 0.05 eV lower, in the bulk or at the boundary, in none of 40 random cases, and on the faces in 1 of 40. This sort passed its lab check, of the sign of a guest's effect on cohesion in metals. Most of those measurements are loose, and the size of the change is unchecked."], "members": [{"member": "Σ11 (113)[1-10] symmetric tilt boundary", "r²SCAN": -0.47, "PBEsol": -0.49, "RPBE": -0.48}, {"member": "Σ3 (112)[1-10] symmetric tilt boundary", "r²SCAN": -0.5, "PBEsol": -0.51, "RPBE": -0.5}, {"member": "Σ5 (001) twist boundary", "r²SCAN": -0.26, "PBEsol": -0.25, "RPBE": -0.25}, {"member": "Σ5 (210)[001] symmetric tilt boundary", "note": "In r²SCAN, on the faces, the cell without the guest is magnetic, which may be an artefact.", "r²SCAN": -0.38, "PBEsol": -0.42, "RPBE": -0.4}], "agreement": {"margin": 0.05, "all methods": {"on_each_member's_sign": {"agree": 4, "disagree": 0}, "on_each_pair's_order": {"agree": 5, "disagree": 0, "too_close_to_tell": 1}}, "PBEsol against r²SCAN": {"on_each_member's_sign": {"agree": 4, "disagree": 0}, "on_each_pair's_order": {"agree": 5, "disagree": 0, "too_close_to_tell": 1}, "mean_difference": -0.015, "mean_absolute_difference_as_percent_of_the_mean_size": 5.0, "mean_absolute_difference_in_changes_between_members_as_percent_of_their_mean_size": 19.8}, "RPBE against r²SCAN": {"on_each_member's_sign": {"agree": 4, "disagree": 0}, "on_each_pair's_order": {"agree": 5, "disagree": 0, "too_close_to_tell": 1}, "mean_difference": -0.005, "mean_absolute_difference_as_percent_of_the_mean_size": 2.5, "mean_absolute_difference_in_changes_between_members_as_percent_of_their_mean_size": 12.3}}}]}